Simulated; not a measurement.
{"series": "Reactions of NbF5 in the gas: exchange at Nb–F", "what_changes": "the other molecule", "about": "These values are gathered from the members' own records, and the series may have further members that aren't given here. A pair of members is compared in the methods that have both. The methods disagree on it if two put it in opposite orders, each by more than any stated margin, and it's otherwise too close to tell if one is within that margin. Signs are counted likewise. A percentage is null where the mean size is within the margin. Agreement between methods doesn't show that they're right.", "quantities": [{"quantity": "the reaction's enthalpy at 298 K, in kJ/mol", "methods_and_checks": ["Single points in def2-TZVPD in PySCF, on ωB97X-D3(BJ) structures (or in a few cases ωB97X-V's) that the learned potential OrbMol-v2 proposed, with harmonic thermal terms. Each is one reaction of free molecules in the gas, which was listed by rule, and the pair may react faster in another way. Against measurements on small molecules, ωB97M-V missed three of our five marks. Its reaction enthalpies are off by 7 kJ/mol on average (8%) in 27 cases with no transition metal, which passed, and by 20 (24%) in 14 with one, which missed. Its 16 rates of abstraction are off threefold on average, which passed. Its 12 other rates are off twentyfold, and their changes between like cases by 106%, which missed. The worst are its only two of transition metals: Ti(NMe2)4 with NH3 is ten million times too slow, for no known reason, and Fe(CO)4 with H2, which changes spin, 20,000 times too fast. Its 20 activation energies are off by 7 kJ/mol (42%), which missed. In that order CCSD(T), which lacks that Ti case, is off by 6%, 16%, elevenfold, eightfold and 21%. Four more cases have no calculated rate. Nearly all the rates are of silanes and germanes, and none is of Mo, W, Ru, Rh or Ir, nor of an exchange between centres, a silylation, an addition to an oxo or a transfer of O."], "members": [{"member": "NbF5 + (CH3)2NNH2 → Nb(CH3N(CH3)NH)F4 + HF", "note": "Its own record has doubts.", "ωB97M-V": 11.7, "PW6B95-D3(BJ)": 6.1, "PBE0-D3(BJ)": 8.4, "r²SCAN-D4": 18.4}, {"member": "NbF5 + (CH3)3CNH2 → Nb((CH3)3CNH)F4 + HF", "note": "Its own record has doubts.", "ωB97M-V": 46.2, "PW6B95-D3(BJ)": 42.6, "PBE0-D3(BJ)": 43.0, "r²SCAN-D4": 55.6}, {"member": "NbF5 + Al(C2H5)3 → Nb(C2H5)F4 + Al(C2H5)2F", "note": "Its own record has doubts.", "ωB97M-V": -53.5, "PW6B95-D3(BJ)": -57.5, "PBE0-D3(BJ)": -51.8, "r²SCAN-D4": -48.2}, {"member": "NbF5 + Al(CH3)2Cl → NbClF4 + Al(CH3)2F", "note": "Its own record has doubts.", "ωB97M-V": 8.2, "PW6B95-D3(BJ)": 2.1, "PBE0-D3(BJ)": 6.2, "r²SCAN-D4": 5.6}, {"member": "NbF5 + Al(CH3)3 → Nb(CH3)F4 + Al(CH3)2F", "note": "Its own record has doubts.", "ωB97M-V": -43.3, "PW6B95-D3(BJ)": -45.7, "PBE0-D3(BJ)": -40.7, "r²SCAN-D4": -36.1}, {"member": "NbF5 + Al(N(CH3)2)3 → Nb(N(CH3)2)F4 + Al(N(CH3)2)2F", "note": "Its own record has doubts.", "ωB97M-V": -60.0, "PW6B95-D3(BJ)": -65.8, "PBE0-D3(BJ)": -63.0, "r²SCAN-D4": -59.3}, {"member": "NbF5 + AlCl3 → NbClF4 + AlCl2F", "note": "Its own record has doubts.", "ωB97M-V": 7.5, "PW6B95-D3(BJ)": 2.0, "PBE0-D3(BJ)": 5.6, "r²SCAN-D4": 4.2}, {"member": "NbF5 + AlH(CH3)2 → NbHF4 + Al(CH3)2F", "ωB97M-V": -37.2, "PW6B95-D3(BJ)": -36.8, "PBE0-D3(BJ)": -33.1, "r²SCAN-D4": -25.6}, {"member": "NbF5 + AlH3 → NbHF4 + AlH2F", "note": "Its own record has doubts.", "ωB97M-V": -29.1, "PW6B95-D3(BJ)": -28.5, "PBE0-D3(BJ)": -24.7, "r²SCAN-D4": -17.2}, {"member": "NbF5 + AlI3 → NbF4I + AlFI2", "ωB97M-V": 13.1, "PW6B95-D3(BJ)": 6.8, "PBE0-D3(BJ)": 12.8, "r²SCAN-D4": 6.4}, {"member": "NbF5 + BBr3 → NbBrF4 + BBr2F", "note": "Its own record has doubts.", "ωB97M-V": -37.8, "PW6B95-D3(BJ)": -43.6, "PBE0-D3(BJ)": -38.7, "r²SCAN-D4": -40.5}, {"member": "NbF5 + BCl3 → NbClF4 + BCl2F", "note": "Its own record has doubts.", "ωB97M-V": -30.2, "PW6B95-D3(BJ)": -35.6, "PBE0-D3(BJ)": -31.5, "r²SCAN-D4": -32.4}, {"member": "NbF5 + BH3 → NbHF4 + BH2F", "ωB97M-V": 9.1, "PW6B95-D3(BJ)": 6.1, "PBE0-D3(BJ)": 9.1, "r²SCAN-D4": 21.8}, {"member": "NbF5 + CH3C(O)OH → Nb(CH3C(O)O)F4 + HF", "note": "Its own record has doubts.", "ωB97M-V": -6.4, "PW6B95-D3(BJ)": -4.6, "PBE0-D3(BJ)": -1.7, "r²SCAN-D4": -2.1}, {"member": "NbF5 + CH3CH(CH3)OH → Nb(CH3CH(CH3)O)F4 + HF", "note": "Its own record has doubts.", "ωB97M-V": -3.0, "PW6B95-D3(BJ)": -7.4, "PBE0-D3(BJ)": -5.3, "r²SCAN-D4": 1.7}, {"member": "NbF5 + CH3CH2OH → Nb(CH3CH2O)F4 + HF", "note": "Its own record has doubts.", "ωB97M-V": 0.6, "PW6B95-D3(BJ)": -2.7, "PBE0-D3(BJ)": -1.4, "r²SCAN-D4": 4.4}, {"member": "NbF5 + CH3OH → Nb(CH3O)F4 + HF", "ωB97M-V": 3.7, "PW6B95-D3(BJ)": 0.3, "PBE0-D3(BJ)": 2.0, "r²SCAN-D4": 7.4}, {"member": "NbF5 + CH3SH → Nb(CH3S)F4 + HF", "ωB97M-V": 58.7, "PW6B95-D3(BJ)": 48.4, "PBE0-D3(BJ)": 47.2, "r²SCAN-D4": 56.4}, {"member": "NbF5 + Ga(CH3)3 → Nb(CH3)F4 + Ga(CH3)2F", "ωB97M-V": 27.2, "PW6B95-D3(BJ)": 23.1, "PBE0-D3(BJ)": 27.6, "r²SCAN-D4": 32.1}, {"member": "NbF5 + GeH4 → NbHF4 + GeH3F", "ωB97M-V": 104.6, "PW6B95-D3(BJ)": 104.7, "PBE0-D3(BJ)": 108.5, "r²SCAN-D4": 119.6}, {"member": "NbF5 + H2O2 → Nb(OOH)F4 + HF", "ωB97M-V": 11.0, "PW6B95-D3(BJ)": 6.4, "PBE0-D3(BJ)": 9.0, "r²SCAN-D4": 3.7}, {"member": "NbF5 + HBr → NbBrF4 + HF", "ωB97M-V": 35.8, "PW6B95-D3(BJ)": 26.7, "PBE0-D3(BJ)": 25.5, "r²SCAN-D4": 32.8}, {"member": "NbF5 + HCOOH → Nb(HCOO)F4 + HF", "note": "Its own record has doubts.", "ωB97M-V": 8.4, "PW6B95-D3(BJ)": 10.7, "PBE0-D3(BJ)": 13.8, "r²SCAN-D4": 12.7}, {"member": "NbF5 + HCl → NbClF4 + HF", "ωB97M-V": 32.9, "PW6B95-D3(BJ)": 26.0, "PBE0-D3(BJ)": 24.7, "r²SCAN-D4": 30.9}, {"member": "NbF5 + HI → NbF4I + HF", "ωB97M-V": 49.9, "PW6B95-D3(BJ)": 37.2, "PBE0-D3(BJ)": 35.9, "r²SCAN-D4": 44.4}, {"member": "NbF5 + HN(CH3)2 → Nb(N(CH3)2)F4 + HF", "note": "Its own record has doubts.", "ωB97M-V": 42.7, "PW6B95-D3(BJ)": 37.6, "PBE0-D3(BJ)": 36.9, "r²SCAN-D4": 46.9}, {"member": "NbF5 + In(CH3)3 → Nb(CH3)F4 + In(CH3)2F", "note": "Its own record has doubts.", "ωB97M-V": 38.8, "PW6B95-D3(BJ)": 33.9, "PBE0-D3(BJ)": 37.9, "r²SCAN-D4": 39.9}, {"member": "NbF5 + N2H4 → Nb(NH2NH)F4 + HF", "note": "Its own record has doubts.", "ωB97M-V": 19.6, "PW6B95-D3(BJ)": 10.9, "PBE0-D3(BJ)": 12.3, "r²SCAN-D4": 20.3}, {"member": "NbF5 + PH3 → Nb(PH2)F4 + HF", "ωB97M-V": 121.0, "PW6B95-D3(BJ)": 112.7, "PBE0-D3(BJ)": 108.2, "r²SCAN-D4": 123.9}, {"member": "NbF5 + Si2Cl6 → Nb(SiCl3)F4 + SiCl3F", "ωB97M-V": 12.3, "PW6B95-D3(BJ)": 13.8, "PBE0-D3(BJ)": 23.5, "r²SCAN-D4": 23.6}, {"member": "NbF5 + Si2H6 → Nb(SiH3)F4 + SiH3F", "note": "Its own record has doubts.", "ωB97M-V": 27.0, "PW6B95-D3(BJ)": 28.3, "PBE0-D3(BJ)": 38.3, "r²SCAN-D4": 45.8}, {"member": "NbF5 + Si2H6 → NbHF4 + SiH3SiH2F", "ωB97M-V": 41.5, "PW6B95-D3(BJ)": 43.2, "PBE0-D3(BJ)": 47.6, "r²SCAN-D4": 56.8}, {"member": "NbF5 + SiCl(CH3)3 → NbClF4 + SiF(CH3)3", "ωB97M-V": -8.2, "PW6B95-D3(BJ)": -14.4, "PBE0-D3(BJ)": -8.7, "r²SCAN-D4": -12.2}, {"member": "NbF5 + SiCl4 → NbClF4 + SiCl3F", "ωB97M-V": -20.5, "PW6B95-D3(BJ)": -25.3, "PBE0-D3(BJ)": -20.5, "r²SCAN-D4": -25.2}, {"member": "NbF5 + SiH(CH3)3 → NbHF4 + SiF(CH3)3", "ωB97M-V": 2.8, "PW6B95-D3(BJ)": 5.6, "PBE0-D3(BJ)": 9.5, "r²SCAN-D4": 16.5}, {"member": "NbF5 + SiH2Cl2 → Nb(SiHCl2)F4 + HF", "ωB97M-V": 159.6, "PW6B95-D3(BJ)": 151.5, "PBE0-D3(BJ)": 147.0, "r²SCAN-D4": 168.6}, {"member": "NbF5 + SiH2Cl2 → NbClF4 + SiH2ClF", "ωB97M-V": -13.1, "PW6B95-D3(BJ)": -18.3, "PBE0-D3(BJ)": -13.4, "r²SCAN-D4": -16.3}, {"member": "NbF5 + SiH2Cl2 → NbHF4 + SiHCl2F", "ωB97M-V": 13.6, "PW6B95-D3(BJ)": 16.5, "PBE0-D3(BJ)": 20.2, "r²SCAN-D4": 26.2}, {"member": "NbF5 + SiH2I2 → NbF4I + SiH2FI", "ωB97M-V": -8.0, "PW6B95-D3(BJ)": -15.0, "PBE0-D3(BJ)": -7.3, "r²SCAN-D4": -13.4}, {"member": "NbF5 + SiH3N(CH3)2 → Nb(N(CH3)2)F4 + SiH3F", "ωB97M-V": -35.1, "PW6B95-D3(BJ)": -41.5, "PBE0-D3(BJ)": -35.7, "r²SCAN-D4": -34.3}, {"member": "NbF5 + SiH4 → Nb(SiH3)F4 + HF", "ωB97M-V": 158.1, "PW6B95-D3(BJ)": 152.2, "PBE0-D3(BJ)": 146.7, "r²SCAN-D4": 170.1}, {"member": "NbF5 + SiHCl3 → Nb(SiCl3)F4 + HF", "ωB97M-V": 160.8, "PW6B95-D3(BJ)": 152.1, "PBE0-D3(BJ)": 147.7, "r²SCAN-D4": 169.0}, {"member": "NbF5 + TiCl4 → NbClF4 + TiCl3F", "note": "Its own record has doubts.", "ωB97M-V": 3.8, "PW6B95-D3(BJ)": 4.6, "PBE0-D3(BJ)": 4.2, "r²SCAN-D4": 3.1}, {"member": "NbF5 + Zn(C2H5)2 → Nb(C2H5)F4 + Zn(C2H5)F", "ωB97M-V": 32.6, "PW6B95-D3(BJ)": 28.5, "PBE0-D3(BJ)": 32.1, "r²SCAN-D4": 37.8}], "agreement": {"margin": 4.0, "all methods": {"on_each_member's_sign": {"agree": 35, "disagree": 0, "too_close_to_tell": 9}, "on_each_pair's_order": {"agree": 821, "disagree": 20, "too_close_to_tell": 105}}, "PW6B95-D3(BJ) against ωB97M-V": {"on_each_member's_sign": {"agree": 37, "disagree": 0, "too_close_to_tell": 7}, "on_each_pair's_order": {"agree": 859, "disagree": 2, "too_close_to_tell": 85}, "mean_difference": -4.08, "mean_absolute_difference_as_percent_of_the_mean_size": 12.9, "mean_absolute_difference_in_changes_between_members_as_percent_of_their_mean_size": 7.8}, "PBE0-D3(BJ) against ωB97M-V": {"on_each_member's_sign": {"agree": 38, "disagree": 0, "too_close_to_tell": 6}, "on_each_pair's_order": {"agree": 850, "disagree": 7, "too_close_to_tell": 89}, "mean_difference": -1.44, "mean_absolute_difference_as_percent_of_the_mean_size": 12.4, "mean_absolute_difference_in_changes_between_members_as_percent_of_their_mean_size": 12.6}, "r²SCAN-D4 against ωB97M-V": {"on_each_member's_sign": {"agree": 37, "disagree": 0, "too_close_to_tell": 7}, "on_each_pair's_order": {"agree": 838, "disagree": 14, "too_close_to_tell": 94}, "mean_difference": 3.78, "mean_absolute_difference_as_percent_of_the_mean_size": 16.8, "mean_absolute_difference_in_changes_between_members_as_percent_of_their_mean_size": 14.4}}}, {"quantity": "the enthalpy of the fastest path's highest saddle over the free reactants at 298 K, in kJ/mol", "methods_and_checks": ["Single points in def2-TZVPD in PySCF, on ωB97X-D3(BJ) structures (or in a few cases ωB97X-V's) that the learned potential OrbMol-v2 proposed, with harmonic thermal terms. Each is one reaction of free molecules in the gas, which was listed by rule, and the pair may react faster in another way. Against measurements on small molecules, ωB97M-V missed three of our five marks. Its reaction enthalpies are off by 7 kJ/mol on average (8%) in 27 cases with no transition metal, which passed, and by 20 (24%) in 14 with one, which missed. Its 16 rates of abstraction are off threefold on average, which passed. Its 12 other rates are off twentyfold, and their changes between like cases by 106%, which missed. The worst are its only two of transition metals: Ti(NMe2)4 with NH3 is ten million times too slow, for no known reason, and Fe(CO)4 with H2, which changes spin, 20,000 times too fast. Its 20 activation energies are off by 7 kJ/mol (42%), which missed. In that order CCSD(T), which lacks that Ti case, is off by 6%, 16%, elevenfold, eightfold and 21%. Four more cases have no calculated rate. Nearly all the rates are of silanes and germanes, and none is of Mo, W, Ru, Rh or Ir, nor of an exchange between centres, a silylation, an addition to an oxo or a transfer of O."], "members": [{"member": "NbF5 + (CH3)2NNH2 → Nb(CH3N(CH3)NH)F4 + HF", "note": "Its own record has doubts.", "ωB97M-V": -2.5, "PW6B95-D3(BJ)": -4.5, "PBE0-D3(BJ)": -7.0, "r²SCAN-D4": -14.0}, {"member": "NbF5 + (CH3)3CNH2 → Nb((CH3)3CNH)F4 + HF", "note": "Its own record has doubts.", "ωB97M-V": 33.2, "PW6B95-D3(BJ)": 31.5, "PBE0-D3(BJ)": 34.8, "r²SCAN-D4": 36.8}, {"member": "NbF5 + Al(CH3)3 → Nb(CH3)F4 + Al(CH3)2F", "note": "Its own record has doubts.", "ωB97M-V": -83.9, "PW6B95-D3(BJ)": -84.6, "PBE0-D3(BJ)": -72.3, "r²SCAN-D4": -76.5}, {"member": "NbF5 + AlH3 → NbHF4 + AlH2F", "note": "Its own record has doubts.", "ωB97M-V": -87.3, "PW6B95-D3(BJ)": -93.2, "PBE0-D3(BJ)": -82.8, "r²SCAN-D4": -85.9}, {"member": "NbF5 + BBr3 → NbBrF4 + BBr2F", "note": "Its own record has doubts.", "ωB97M-V": -6.0, "PW6B95-D3(BJ)": -0.9, "PBE0-D3(BJ)": 2.6, "r²SCAN-D4": -0.6}, {"member": "NbF5 + BCl3 → NbClF4 + BCl2F", "note": "Its own record has doubts.", "ωB97M-V": -6.8, "PW6B95-D3(BJ)": -0.9, "PBE0-D3(BJ)": 1.7, "r²SCAN-D4": -3.7}, {"member": "NbF5 + CH3C(O)OH → Nb(CH3C(O)O)F4 + HF", "note": "Its own record has doubts.", "ωB97M-V": -13.0, "PW6B95-D3(BJ)": -8.8, "PBE0-D3(BJ)": -5.6, "r²SCAN-D4": -15.8}, {"member": "NbF5 + CH3CH(CH3)OH → Nb(CH3CH(CH3)O)F4 + HF", "note": "Its own record has doubts.", "ωB97M-V": -11.0, "PW6B95-D3(BJ)": -7.3, "PBE0-D3(BJ)": -10.2, "r²SCAN-D4": -18.2}, {"member": "NbF5 + CH3CH2OH → Nb(CH3CH2O)F4 + HF", "note": "Its own record has doubts.", "ωB97M-V": -8.6, "PW6B95-D3(BJ)": -4.7, "PBE0-D3(BJ)": -7.6, "r²SCAN-D4": -16.2}, {"member": "NbF5 + CH3OH → Nb(CH3O)F4 + HF", "ωB97M-V": -4.3, "PW6B95-D3(BJ)": 0.4, "PBE0-D3(BJ)": -3.3, "r²SCAN-D4": -12.3}, {"member": "NbF5 + CH3SH → Nb(CH3S)F4 + HF", "ωB97M-V": 34.2, "PW6B95-D3(BJ)": 31.7, "PBE0-D3(BJ)": 23.5, "r²SCAN-D4": 18.4}, {"member": "NbF5 + GeH4 → NbHF4 + GeH3F", "ωB97M-V": 99.4, "PW6B95-D3(BJ)": 97.3, "PBE0-D3(BJ)": 101.1, "r²SCAN-D4": 100.5}, {"member": "NbF5 + H2O2 → Nb(OOH)F4 + HF", "ωB97M-V": 18.4, "PW6B95-D3(BJ)": 23.2, "PBE0-D3(BJ)": 19.2, "r²SCAN-D4": 6.0}, {"member": "NbF5 + HBr → NbBrF4 + HF", "ωB97M-V": 28.8, "PW6B95-D3(BJ)": 30.1, "PBE0-D3(BJ)": 23.6, "r²SCAN-D4": 16.8}, {"member": "NbF5 + HCOOH → Nb(HCOO)F4 + HF", "note": "Its own record has doubts.", "ωB97M-V": -5.6, "PW6B95-D3(BJ)": -1.4, "PBE0-D3(BJ)": 2.7, "r²SCAN-D4": -7.7}, {"member": "NbF5 + HCl → NbClF4 + HF", "ωB97M-V": 25.7, "PW6B95-D3(BJ)": 28.4, "PBE0-D3(BJ)": 21.7, "r²SCAN-D4": 13.8}, {"member": "NbF5 + HI → NbF4I + HF", "ωB97M-V": 44.0, "PW6B95-D3(BJ)": 42.6, "PBE0-D3(BJ)": 36.2, "r²SCAN-D4": 30.8}, {"member": "NbF5 + HN(CH3)2 → Nb(N(CH3)2)F4 + HF", "note": "Its own record has doubts.", "ωB97M-V": 36.9, "PW6B95-D3(BJ)": 36.1, "PBE0-D3(BJ)": 37.4, "r²SCAN-D4": 36.7}, {"member": "NbF5 + In(CH3)3 → Nb(CH3)F4 + In(CH3)2F", "note": "Its own record has doubts.", "ωB97M-V": -52.6, "PW6B95-D3(BJ)": -54.5, "PBE0-D3(BJ)": -40.7, "r²SCAN-D4": -50.9}, {"member": "NbF5 + N2H4 → Nb(NH2NH)F4 + HF", "note": "Its own record has doubts.", "ωB97M-V": 11.4, "PW6B95-D3(BJ)": 6.3, "PBE0-D3(BJ)": 5.6, "r²SCAN-D4": -0.2}, {"member": "NbF5 + PH3 → Nb(PH2)F4 + HF", "ωB97M-V": 119.2, "PW6B95-D3(BJ)": 115.9, "PBE0-D3(BJ)": 104.3, "r²SCAN-D4": 105.0}, {"member": "NbF5 + Si2Cl6 → Nb(SiCl3)F4 + SiCl3F", "ωB97M-V": 118.0, "PW6B95-D3(BJ)": 107.8, "PBE0-D3(BJ)": 123.5, "r²SCAN-D4": 116.9}, {"member": "NbF5 + Si2H6 → Nb(SiH3)F4 + SiH3F", "note": "Its own record has doubts.", "ωB97M-V": 95.3, "PW6B95-D3(BJ)": 78.7, "PBE0-D3(BJ)": 89.2, "r²SCAN-D4": 86.8}, {"member": "NbF5 + Si2H6 → NbHF4 + SiH3SiH2F", "ωB97M-V": 70.1, "PW6B95-D3(BJ)": 66.2, "PBE0-D3(BJ)": 71.5, "r²SCAN-D4": 70.7}, {"member": "NbF5 + SiCl(CH3)3 → NbClF4 + SiF(CH3)3", "ωB97M-V": 35.7, "PW6B95-D3(BJ)": 37.4, "PBE0-D3(BJ)": 46.2, "r²SCAN-D4": 40.3}, {"member": "NbF5 + SiCl4 → NbClF4 + SiCl3F", "ωB97M-V": 56.8, "PW6B95-D3(BJ)": 55.8, "PBE0-D3(BJ)": 63.7, "r²SCAN-D4": 58.6}, {"member": "NbF5 + SiH(CH3)3 → NbHF4 + SiF(CH3)3", "ωB97M-V": 47.1, "PW6B95-D3(BJ)": 45.8, "PBE0-D3(BJ)": 49.9, "r²SCAN-D4": 48.3}, {"member": "NbF5 + SiH2Cl2 → Nb(SiHCl2)F4 + HF", "ωB97M-V": 169.6, "PW6B95-D3(BJ)": 157.0, "PBE0-D3(BJ)": 151.9, "r²SCAN-D4": 150.0}, {"member": "NbF5 + SiH2Cl2 → NbClF4 + SiH2ClF", "ωB97M-V": 38.0, "PW6B95-D3(BJ)": 37.7, "PBE0-D3(BJ)": 44.8, "r²SCAN-D4": 39.9}, {"member": "NbF5 + SiH2Cl2 → NbHF4 + SiHCl2F", "ωB97M-V": 60.9, "PW6B95-D3(BJ)": 55.7, "PBE0-D3(BJ)": 59.2, "r²SCAN-D4": 55.8}, {"member": "NbF5 + SiH2I2 → NbF4I + SiH2FI", "ωB97M-V": 46.0, "PW6B95-D3(BJ)": 40.0, "PBE0-D3(BJ)": 49.3, "r²SCAN-D4": 46.8}, {"member": "NbF5 + SiH4 → Nb(SiH3)F4 + HF", "ωB97M-V": 175.0, "PW6B95-D3(BJ)": 164.6, "PBE0-D3(BJ)": 155.3, "r²SCAN-D4": 156.3}, {"member": "NbF5 + SiHCl3 → Nb(SiCl3)F4 + HF", "ωB97M-V": 172.0, "PW6B95-D3(BJ)": 159.2, "PBE0-D3(BJ)": 154.3, "r²SCAN-D4": 152.5}], "agreement": {"margin": 4.0, "all methods": {"on_each_member's_sign": {"agree": 27, "disagree": 0, "too_close_to_tell": 6}, "on_each_pair's_order": {"agree": 470, "disagree": 7, "too_close_to_tell": 51}}, "PW6B95-D3(BJ) against ωB97M-V": {"on_each_member's_sign": {"agree": 28, "disagree": 0, "too_close_to_tell": 5}, "on_each_pair's_order": {"agree": 486, "disagree": 0, "too_close_to_tell": 42}, "mean_difference": -1.98, "mean_absolute_difference_as_percent_of_the_mean_size": 8.2, "mean_absolute_difference_in_changes_between_members_as_percent_of_their_mean_size": 8.9}, "PBE0-D3(BJ) against ωB97M-V": {"on_each_member's_sign": {"agree": 28, "disagree": 0, "too_close_to_tell": 5}, "on_each_pair's_order": {"agree": 476, "disagree": 4, "too_close_to_tell": 48}, "mean_difference": -0.315, "mean_absolute_difference_as_percent_of_the_mean_size": 12.2, "mean_absolute_difference_in_changes_between_members_as_percent_of_their_mean_size": 13.5}, "r²SCAN-D4 against ωB97M-V": {"on_each_member's_sign": {"agree": 29, "disagree": 0, "too_close_to_tell": 4}, "on_each_pair's_order": {"agree": 482, "disagree": 5, "too_close_to_tell": 41}, "mean_difference": -5.1, "mean_absolute_difference_as_percent_of_the_mean_size": 13.1, "mean_absolute_difference_in_changes_between_members_as_percent_of_their_mean_size": 12.8}}}]}